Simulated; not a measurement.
{"series": "Adsorption of single atoms on hydroxylated wurtzite ZnO(0001), with 5.6 bridging OH per nm²", "what_changes": "the element", "about": "These values are gathered from the members' own records, and the series may have further members that aren't given here. A pair of members is compared in the methods that have both. The methods disagree on it if two put it in opposite orders, each by more than any stated margin, and it's otherwise too close to tell if one is within that margin. Signs are counted likewise. A percentage is null where the mean size is within the margin. Agreement between methods doesn't show that they're right.", "quantities": [{"quantity": "adsorption energy, in eV", "methods_and_checks": ["Plane-wave PAW DFT, with one adsorbate in a periodic slab's cell. A learned potential proposed the poses, r²SCAN+rVV10 relaxed the best, and the other functionals took its lowest structure, which they relaxed again on metals and left as it was elsewhere, so another form may be lower in them. Each value is for the lowest structure found in which the adsorbate stays whole, counted from the clean slab and the free adsorbate, and is negative for binding. A member that reacted in every start, or in effect in its lowest structure, is missing. Reactions weren't searched for and no barrier was calculated, so a member with no remark on a lower product may be only metastable too. Members can also differ in their cell, as each one's coverage shows, and unlike surfaces in their slab's thickness and in how fully they're ended."], "members": [{"member": "H", "note": "0.9 per nm²; H bonded to the surface's O at 0.99 Å, with 4 Zn–O bonds of the slab opened; on a denser k-mesh than usual; this state may have a partly filled band, so its energy may depend more than usual on the coverage; its class is unchecked against measurements; its own record has a doubt", "r²SCAN+rVV10": -2.56, "rev-vdW-DF2": -2.9, "RPBE-D3": -2.79}, {"member": "N", "note": "0.9 per nm²; N bonded to the surface's O at 1.39 Å, with 4 Zn–O bonds of the slab opened; its class is unchecked against measurements", "r²SCAN+rVV10": -1.82, "rev-vdW-DF2": -2.22, "RPBE-D3": -2.1, "HSE06-D3": -1.89, "ωB97M-V": -1.58}, {"member": "O", "note": "0.9 per nm²; O bonded to the surface's O at 1.48 Å, with 4 Zn–O bonds of the slab opened; its class is unchecked against measurements", "r²SCAN+rVV10": -2.37, "rev-vdW-DF2": -2.75, "RPBE-D3": -2.47, "HSE06-D3": -2.27, "ωB97M-V": -2.22}, {"member": "F", "note": "0.9 per nm²; F bonded to the surface's Zn at 2.14 Å; on a denser k-mesh than usual; this state may have a partly filled band, so its energy may depend more than usual on the coverage; its class is unchecked against measurements; its own record has a doubt", "r²SCAN+rVV10": -3.02, "rev-vdW-DF2": -3.23, "RPBE-D3": -2.95}, {"member": "Cl", "note": "0.9 per nm²; Cl bonded to the surface's Zn at 2.26 Å, with 2 Zn–O bonds of the slab opened; on a denser k-mesh than usual; this state may have a partly filled band, so its energy may depend more than usual on the coverage; its class is unchecked against measurements; its own record has a doubt", "r²SCAN+rVV10": -2.31, "rev-vdW-DF2": -2.31, "RPBE-D3": -2.33}], "agreement": {"margin": 0.05, "all methods": {"on_each_member's_sign": {"agree": 5, "disagree": 0}, "on_each_pair's_order": {"agree": 10, "disagree": 0}}, "rev-vdW-DF2 against r²SCAN+rVV10": {"on_each_member's_sign": {"agree": 5, "disagree": 0}, "on_each_pair's_order": {"agree": 10, "disagree": 0}, "mean_difference": -0.266, "mean_absolute_difference_as_percent_of_the_mean_size": 11.0, "mean_absolute_difference_in_changes_between_members_as_percent_of_their_mean_size": 36.6}, "RPBE-D3 against r²SCAN+rVV10": {"on_each_member's_sign": {"agree": 5, "disagree": 0}, "on_each_pair's_order": {"agree": 10, "disagree": 0}, "mean_difference": -0.112, "mean_absolute_difference_as_percent_of_the_mean_size": 5.8, "mean_absolute_difference_in_changes_between_members_as_percent_of_their_mean_size": 34.3}, "HSE06-D3 against r²SCAN+rVV10": {"on_each_member's_sign": {"agree": 2, "disagree": 0}, "on_each_pair's_order": {"agree": 1, "disagree": 0}, "mean_difference": 0.015, "mean_absolute_difference_as_percent_of_the_mean_size": 4.1, "mean_absolute_difference_in_changes_between_members_as_percent_of_their_mean_size": 30.9}, "ωB97M-V against r²SCAN+rVV10": {"on_each_member's_sign": {"agree": 2, "disagree": 0}, "on_each_pair's_order": {"agree": 1, "disagree": 0}, "mean_difference": 0.195, "mean_absolute_difference_as_percent_of_the_mean_size": 9.3, "mean_absolute_difference_in_changes_between_members_as_percent_of_their_mean_size": 16.4}}}]}